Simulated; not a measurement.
{"material": "Fm-3m CdO(100) on P6₃/mmc InGaO₃(10-12)", "family": "junctions of semiconductors and insulators", "design": {"substrate": "InGaO3", "film": "CdO", "fit": 1}, "method": "One abrupt interface between two stoichiometric slabs in vacuum, at 0 K, with the film strained to the substrate. Indices are on the axes of each space group's standard setting. Each crystal was relaxed beforehand in r²SCAN+rVV10 in VASP. The learned potential PET-MAD ranked its faces and endings, and with D3 chose the arrangement, and but for magnetic metals and some other magnets set the film's thinning and inner displacements and each slab's far face, which DFT holds as they are. r²SCAN+rVV10 in our DFT code (PAW, 480 eV, dipole correction) relaxed up to 6 Å on each side of the interface, and the same atoms of each slab alone, for up to three pairs of endings. The values are those of the pair with the highest work of separation less the cost of its two cuts, which is the potential's less what the bare slabs gain in DFT. Band edges are those of the unstrained bulk crystals in HSE06, plus any spin–orbit shift from r²SCAN in VASP, lined up by the atoms' potentials in each slab's middle, and followed to the interface along any field there.", "check_against_measurements": {"summary": "The valence offsets were compared with published measurements on 103 pairs, whatever face was measured, and the conduction offsets on 40, many of them derived from measured gaps. They were 0.91 and 0.93 eV off (root mean square). Half of the valence offsets were within 0.38 eV, but 19 missed by over 1 eV, and the worst by 3.9 eV. Sorted afterwards, those with a face that is said to be made neutral by a partly filled plane, or with a warning of a field, did no better than predicting no change, and those with a gap of over 6 eV were about 1.2 eV off. The work and the dipole are unchecked. About a fifth of the library was added after this comparison: most of its magnets, ordered alloys and semimetals, every crystal of over 24 atoms, and those with Pr, Nd or a noble gas.", "properties": {"valence offset": {"bar": "missed, with a mean error in a change of 0.92 eV, against a bar of 0.35 and 1.76 for predicting no change", "least_change_taken_as_resolved": "0.95 eV"}, "conduction offset": {"bar": "missed, with a mean error in a change of 0.70 eV, against a bar of 0.35 and 1.42 for predicting no change", "least_change_taken_as_resolved": "0.95 eV"}}}, "known_limit": "Our DFT code often warns that a k-mesh, which is shifted off Γ, lacks the crystal's symmetry. For 107 bulk crystals with that warning, the HSE06 gaps were within 0.1 eV of VASP's. Its effect on the slabs is untested.", "warnings": ["Nothing tests how far the two crystals would react in time, or whether this interface could be grown. Other faces, endings or oxygen contents can give very different values."], "caution": "Some of these results are doubtful; see the notes after them.", "substrate": {"formula": "InGaO3", "space_group": "P6_3/mmc", "lattice_lengths_A": [3.322, 3.322, 12.027], "face": "(10-12)", "cells_in_the_ending": 1, "outer_planes_before_relaxing": "O₂, GaO at 0.9 Å, In₂ at 1.3 Å, GaO at 1.7 Å (the cut goes through a plane of O₄, and leaves it partly filled, with O₂)", "on_the_relaxed_bare_face": "each element's outermost atom lies at a depth of 0.0 Å for O, 0.9 Å for Ga and 1.0 Å for In", "hse06_gap_eV": 3.3, "r2scan_rvv10_gap_without_spin_orbit_coupling_eV": 2.19, "spin_orbit_coupling_included": true, "bare_ionisation_energy_eV": 9.21, "bare_electron_affinity_eV": 5.92}, "film": {"formula": "CdO", "space_group": "Fm-3m", "lattice_lengths_A": [4.706, 4.706, 4.706], "face": "(100)", "cells_in_the_ending": 1, "outer_planes_before_relaxing": "CdO, CdO at 2.4 Å", "on_the_relaxed_bare_face": "each element's outermost atom lies at a depth of 0.0 Å for O and 0.0 Å for Cd", "note": "The lattice lengths are the unstrained crystal's, and the bare levels the strained film's.", "hse06_gap_eV": 0.88, "r2scan_rvv10_gap_without_spin_orbit_coupling_eV": 0.06, "spin_orbit_coupling_included": true, "bare_ionisation_energy_eV": 5.72, "bare_electron_affinity_eV": 4.84}, "fit": "4 cells of CdO(100) on 1 of InGaO₃(10-12), with [011] along [1-210], in 44.3 Å² and 150 atoms; the film is strained by +0.2% and −0.2% in the plane and +0.2% along its normal", "values": {"valence_offset_eV": 0.76, "conduction_offset_eV": -1.66, "work_of_separation_J_per_m2": 1.51, "shortest_distance_across_A": 2.13, "interface_dipole_eV": -2.73, "alignment": "straddling (type I), with the lower conduction edge in CdO and the higher valence edge in CdO"}, "standard_errors": {}, "definitions": {"valence_offset_eV": "The film's valence edge less the substrate's.", "conduction_offset_eV": "The film's conduction edge less the substrate's.", "work_of_separation_J_per_m2": "The energy to part the interface into two relaxed slabs, with the film still strained.", "shortest_distance_across_A": "The shortest distance between an atom of the substrate and one of the film.", "interface_dipole_eV": "How far joining raises the film's levels against the substrate's, from where a common vacuum level puts them."}, "search": ["the learned potential PET-MAD, with D3's dispersion, relaxed 32 placings, and has a work of separation of 1.41 J/m² for this one", "InGaO₃ ends, before relaxing and in one cell of its face, in O₂, GaO at 0.9 Å, In₂ at 1.3 Å, GaO at 1.7 Å (the cut goes through a plane of O₄, and leaves it partly filled, with O₂)", "CdO ends, before relaxing and in one cell of its face, in CdO, CdO at 2.4 Å"], "other_endings": [], "bonding": "shortest distance across 2.13 Å (O–In, the film's atom first); contacts within 1.17 times their covalent radii and 0.7 Å of both atoms' shortest: O–In 4.5 per nm² at 2.13–2.26 Å, Cd–O 6.8 per nm² at 2.16–2.37 Å", "structure": {"cell_A": [[3.322, 0.0, 0.0], [0.0, 13.332, 0.0], [0.0, 0.0, 56.0]], "symbols": "O O Ga O In In O Ga O O O O Ga O In In O Ga O O O O Ga O In In O Ga O O O O Ga O In In O Ga O O O O Ga O In In O Ga O O O O Ga O In In O Ga O O O O Ga O In In O Ga O O Cd O Cd O Cd O Cd O Cd O Cd O Cd O Cd O Cd O Cd O Cd O Cd O Cd O Cd O Cd O Cd O Cd O Cd O Cd O Cd O Cd O Cd O Cd O Cd O Cd O Cd O Cd O Cd O Cd O Cd O Cd O Cd O Cd O Cd O Cd O Cd O Cd O Cd O Cd O Cd O", "substrate_atoms": 70, "positions_from_the_learned_potential_A": [[1.64, 6.36, 7.61], [1.66, 2.35, 7.9], [0.0, 2.12, 8.56], [3.32, 10.96, 8.39], [3.31, 5.93, 8.66], [1.66, 12.19, 9.04], [3.32, 0.28, 9.21], [0.0, 9.48, 9.51], [3.32, 7.76, 10.08], [0.0, 3.12, 10.2], [1.66, 10.02, 10.26], [1.67, 5.36, 10.18], [1.66, 3.62, 11.0], [1.66, 12.45, 11.19], [1.66, 7.05, 11.45], [0.0, 0.51, 11.48], [1.66, 1.82, 11.89], [1.66, 10.68, 12.04], [1.66, 8.87, 12.74], [1.66, 4.42, 12.78], [0.0, 11.05, 12.84], [3.32, 6.61, 12.77], [3.32, 4.83, 13.65], [0.0, 0.34, 13.67], [0.0, 8.37, 14.08], [1.66, 1.7, 14.08], [3.32, 3.06, 14.49], [0.0, 11.91, 14.51], [0.0, 10.14, 15.35], [0.0, 5.65, 15.38], [1.66, 12.32, 15.38], [1.66, 7.83, 15.4], [1.66, 6.07, 16.24], [1.66, 1.58, 16.26], [1.66, 9.61, 16.67], [0.0, 2.94, 16.67], [1.66, 4.3, 17.08], [1.66, 13.15, 17.11], [1.66, 11.38, 17.95], [1.66, 6.9, 17.97], [0.0, 0.23, 17.97], [3.32, 9.07, 17.99], [3.32, 7.31, 18.84], [0.0, 2.82, 18.86], [0.0, 10.85, 19.27], [1.66, 4.18, 19.27], [3.32, 5.55, 19.68], [0.0, 1.06, 19.7], [0.02, 12.65, 20.48], [3.24, 8.11, 20.56], [1.67, 1.42, 20.62], [1.66, 10.32, 20.55], [1.56, 8.56, 21.41], [1.67, 4.07, 21.48], [1.69, 12.17, 21.78], [3.28, 5.48, 21.87], [1.6, 6.79, 22.32], [1.73, 2.22, 22.33], [1.77, 0.44, 23.34], [1.33, 9.27, 23.13], [0.07, 2.62, 23.07], [0.03, 11.48, 22.9], [2.9, 9.94, 23.96], [3.24, 5.45, 24.13], [0.2, 12.9, 24.54], [1.35, 7.03, 24.53], [2.99, 8.32, 24.97], [0.14, 3.67, 24.61], [1.8, 3.24, 25.27], [2.08, 11.34, 25.08], [0.56, 13.29, 48.38], [2.21, 1.62, 48.39], [2.22, 1.62, 46.06], [0.56, 13.29, 46.05], [0.56, 13.29, 43.72], [2.22, 1.62, 43.72], [2.22, 1.62, 41.36], [0.56, 13.29, 41.36], [0.56, 13.29, 39.0], [2.22, 1.62, 39.0], [2.22, 1.62, 36.64], [0.56, 13.29, 36.64], [0.56, 13.29, 34.28], [2.22, 1.62, 34.28], [2.22, 1.62, 31.92], [0.56, 13.29, 31.92], [0.52, 13.31, 29.58], [2.13, 1.55, 29.54], [1.96, 1.71, 27.08], [0.28, 0.17, 26.58], [0.56, 9.95, 48.38], [2.21, 11.62, 48.39], [2.22, 11.62, 46.06], [0.56, 9.95, 46.05], [0.56, 9.95, 43.72], [2.22, 11.62, 43.72], [2.22, 11.62, 41.36], [0.56, 9.95, 41.36], [0.56, 9.95, 39.0], [2.22, 11.62, 39.0], [2.22, 11.62, 36.64], [0.56, 9.95, 36.64], [0.56, 9.95, 34.28], [2.22, 11.62, 34.28], [2.22, 11.62, 31.92], [0.56, 9.95, 31.92], [0.62, 9.94, 29.64], [2.23, 11.72, 29.52], [2.34, 11.5, 27.23], [0.7, 9.93, 27.48], [0.56, 6.62, 48.38], [2.21, 8.29, 48.39], [2.22, 8.29, 46.06], [0.56, 6.62, 46.05], [0.56, 6.62, 43.72], [2.22, 8.29, 43.72], [2.22, 8.29, 41.36], [0.56, 6.62, 41.36], [0.56, 6.62, 39.0], [2.22, 8.29, 39.0], [2.22, 8.29, 36.64], [0.56, 6.62, 36.64], [0.56, 6.62, 34.28], [2.22, 8.29, 34.28], [2.22, 8.29, 31.92], [0.56, 6.62, 31.92], [0.59, 6.62, 29.58], [2.3, 8.21, 29.59], [2.47, 8.36, 27.2], [1.1, 6.64, 26.73], [0.56, 3.29, 48.38], [2.21, 4.95, 48.39], [2.22, 4.95, 46.06], [0.56, 3.29, 46.05], [0.56, 3.29, 43.72], [2.22, 4.96, 43.72], [2.22, 4.96, 41.36], [0.56, 3.29, 41.36], [0.56, 3.29, 39.0], [2.22, 4.96, 39.0], [2.22, 4.96, 36.64], [0.56, 3.29, 36.64], [0.56, 3.29, 34.28], [2.22, 4.96, 34.28], [2.22, 4.96, 31.92], [0.56, 3.29, 31.92], [0.5, 3.27, 29.64], [2.19, 5.02, 29.6], [2.11, 4.84, 27.23], [0.31, 3.3, 27.48]], "relaxed_positions_A": [[1.64, 6.36, 7.61], [1.66, 2.35, 7.9], [0.0, 2.12, 8.56], [3.32, 10.96, 8.39], [3.31, 5.93, 8.66], [1.66, 12.19, 9.04], [3.32, 0.28, 9.21], [0.0, 9.48, 9.51], [3.32, 7.76, 10.08], [0.0, 3.12, 10.2], [1.66, 10.02, 10.26], [1.67, 5.36, 10.18], [1.66, 3.62, 11.0], [1.66, 12.45, 11.19], [1.66, 7.05, 11.45], [0.0, 0.51, 11.48], [1.66, 1.82, 11.89], [1.66, 10.68, 12.04], [1.66, 8.87, 12.74], [1.66, 4.42, 12.78], [0.0, 11.05, 12.84], [3.32, 6.61, 12.77], [3.32, 4.83, 13.65], [0.0, 0.34, 13.67], [0.0, 8.37, 14.08], [1.66, 1.7, 14.08], [3.32, 3.06, 14.49], [0.0, 11.91, 14.51], [0.0, 10.14, 15.35], [0.0, 5.65, 15.38], [1.66, 12.32, 15.38], [1.66, 7.83, 15.4], [1.66, 6.07, 16.24], [1.66, 1.58, 16.26], [1.66, 9.61, 16.67], [0.0, 2.94, 16.67], [1.66, 4.3, 17.08], [1.66, 13.15, 17.11], [1.66, 11.38, 17.95], [1.66, 6.9, 17.97], [0.0, 0.23, 17.97], [3.32, 9.07, 17.99], [3.32, 7.31, 18.84], [0.0, 2.82, 18.86], [0.0, 10.85, 19.27], [1.66, 4.18, 19.27], [3.32, 5.55, 19.68], [0.0, 1.06, 19.7], [0.02, 12.65, 20.48], [3.24, 8.11, 20.56], [1.67, 1.41, 20.62], [1.66, 10.32, 20.55], [1.56, 8.56, 21.41], [1.67, 4.07, 21.48], [1.69, 12.17, 21.77], [3.28, 5.48, 21.87], [1.6, 6.79, 22.31], [1.72, 2.23, 22.33], [1.77, 0.44, 23.34], [1.33, 9.27, 23.13], [0.07, 2.62, 23.08], [0.03, 11.48, 22.9], [2.9, 9.95, 23.96], [3.24, 5.45, 24.14], [0.19, 12.91, 24.54], [1.35, 7.03, 24.52], [2.99, 8.32, 24.97], [0.13, 3.68, 24.61], [1.79, 3.25, 25.28], [2.08, 11.34, 25.08], [0.56, 13.28, 48.38], [2.22, 1.62, 48.38], [2.22, 1.62, 46.05], [0.56, 13.28, 46.04], [0.56, 13.28, 43.71], [2.22, 1.62, 43.71], [2.22, 1.62, 41.36], [0.56, 13.28, 41.36], [0.56, 13.28, 39.0], [2.22, 1.62, 39.0], [2.22, 1.62, 36.64], [0.56, 13.28, 36.64], [0.56, 13.28, 34.28], [2.22, 1.62, 34.28], [2.22, 1.62, 31.92], [0.56, 13.28, 31.92], [0.52, 13.31, 29.57], [2.13, 1.54, 29.54], [1.95, 1.7, 27.07], [0.27, 0.18, 26.58], [0.56, 9.95, 48.38], [2.22, 11.61, 48.38], [2.22, 11.61, 46.05], [0.56, 9.95, 46.04], [0.56, 9.95, 43.71], [2.22, 11.62, 43.71], [2.22, 11.62, 41.36], [0.56, 9.95, 41.36], [0.56, 9.95, 39.0], [2.22, 11.62, 39.0], [2.22, 11.62, 36.64], [0.56, 9.95, 36.64], [0.56, 9.95, 34.28], [2.22, 11.62, 34.28], [2.22, 11.62, 31.92], [0.56, 9.95, 31.92], [0.63, 9.93, 29.64], [2.24, 11.72, 29.53], [2.35, 11.49, 27.22], [0.71, 9.93, 27.49], [0.56, 6.61, 48.38], [2.22, 8.28, 48.38], [2.22, 8.28, 46.05], [0.56, 6.62, 46.04], [0.56, 6.62, 43.71], [2.22, 8.28, 43.71], [2.22, 8.28, 41.36], [0.56, 6.62, 41.36], [0.56, 6.62, 39.0], [2.22, 8.28, 39.0], [2.22, 8.28, 36.64], [0.56, 6.62, 36.64], [0.56, 6.62, 34.28], [2.22, 8.28, 34.28], [2.22, 8.28, 31.92], [0.56, 6.62, 31.92], [0.59, 6.61, 29.57], [2.3, 8.2, 29.6], [2.5, 8.34, 27.2], [1.1, 6.65, 26.74], [0.56, 3.28, 48.38], [2.22, 4.95, 48.38], [2.22, 4.95, 46.05], [0.56, 3.28, 46.04], [0.56, 3.28, 43.71], [2.22, 4.95, 43.71], [2.22, 4.95, 41.36], [0.56, 3.28, 41.36], [0.56, 3.28, 39.0], [2.22, 4.95, 39.0], [2.22, 4.95, 36.64], [0.56, 3.28, 36.64], [0.56, 3.28, 34.28], [2.22, 4.95, 34.28], [2.22, 4.95, 31.92], [0.56, 3.28, 31.92], [0.49, 3.27, 29.64], [2.19, 5.02, 29.6], [2.1, 4.84, 27.22], [0.29, 3.31, 27.48]], "largest_force_eV_per_A": 0.03}, "notes_on_the_results": {"warnings": ["The slab of InGaO₃ carries a field, by which its levels are put 0.14 eV higher at the interface than in its middle. The values are less sure for that.", "Alone, the slab of InGaO₃ has states deep in its gap, as a face that isn't fully reconstructed does. Its bare levels, the dipole and the work may therefore be far from a real surface's, and so may the line-up where the crystals hardly bond.", "r²SCAN all but closes CdO's gap, so its edges are less sure.", "The joined cell has rearranged, moving an atom of O in InGaO₃ by 1.7 Å, and another search could end elsewhere."]}, "run_times": ["structure search with the learned potential PET-MAD and D3 (150 atoms): 545 s on 16 vCPUs (AMD EPYC).", "r²SCAN+rVV10 potentials and edges of a bulk crystal in our DFT code, 2 runs (2 to 10 atoms): 6 s each on 16 vCPUs (AMD EPYC).", "HSE06 band edges of a bulk crystal in our DFT code, 2 runs (2 to 10 atoms): 5 to 8 s each on 16 vCPUs (AMD EPYC).", "r²SCAN+rVV10 relaxation of a slab in our DFT code, 3 runs (70 to 150 atoms): 86 to 358 s each on 16 vCPUs (AMD EPYC).", "r²SCAN+rVV10 single point of a slab in our DFT code, 3 runs (70 to 150 atoms): 35 to 231 s each on 16 vCPUs (AMD EPYC)."]}